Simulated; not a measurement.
{"series": "The wires of Ru (hcp) along [10-10]", "what_changes": "the diameter, and with it the cross-section's shape and any surplus element", "about": "These values are gathered from the members' own records, and the series may have further members that aren't given here. A pair of members is compared in the methods that have both. The methods disagree on it if two put it in opposite orders, each by more than any stated margin, and it's otherwise too close to tell if one is within that margin. Signs are counted likewise. A percentage is null where the mean size is within the margin. Agreement between methods doesn't show that they're right.", "quantities": [{"quantity": "the ballistic conductance per area along [10-10], in 1/(fΩ m²)", "methods_and_checks": [{"for": ["0.47 nm, of Ru6", "0.61 nm, of Ru10", "0.86 nm, of Ru20", "1.15 nm, of Ru36"], "about": "Plane-wave DFT in VASP, for perfect, free-standing cuts through the crystal, relaxed in r²SCAN in their shortest repeat, and scaled to each other method's lattice. Sizes are nominal. The ballistic conductance counts the open channels at 300 K, and isn't a resistivity. It hasn't been checked against measurements."}, {"for": ["0.94 nm, of Ru24"], "about": "Plane-wave DFT in VASP, for perfect, free-standing cuts through the crystal, relaxed in r²SCAN in their shortest repeat, and scaled to each other method's lattice. PBEsol+SOC has spin–orbit coupling. Sizes are nominal. The ballistic conductance counts the open channels at 300 K, and isn't a resistivity. It hasn't been checked against measurements."}], "members": [{"member": "0.47 nm, of Ru6", "note": "In PBEsol and RPBE the structure from r²SCAN's first relaxation is over 10 meV lower than this one, and has a conductance that differs by over a tenth. So any agreement between the methods rests on this structure. It has moments in r²SCAN, unlike the bulk in these runs. r²SCAN tends to overestimate a metal's moments, so they may be too large or spurious. In r²SCAN two starts ended in different states of the spins, and this is the lowest that we found. In r²SCAN a start from larger moments didn't settle or gave no result.", "r²SCAN": 0.947, "PBEsol": 1.34, "RPBE": 1.24}, {"member": "0.61 nm, of Ru10", "note": "It has moments in r²SCAN, unlike the bulk in these runs. r²SCAN tends to overestimate a metal's moments, so they may be too large or spurious. The methods differ by over half on the largest moment, which is part of their spread.", "r²SCAN": 1.05, "PBEsol": 0.854, "RPBE": 1.01}, {"member": "0.86 nm, of Ru20", "note": "It has moments in r²SCAN, unlike the bulk in these runs. r²SCAN tends to overestimate a metal's moments, so they may be too large or spurious. The methods differ by over half on the largest moment, which is part of their spread. In r²SCAN a start from larger moments didn't settle or gave no result.", "r²SCAN": 0.637, "PBEsol": 0.864, "RPBE": 0.793}, {"member": "0.94 nm, of Ru24", "note": "It has moments in r²SCAN, unlike the bulk in these runs. r²SCAN tends to overestimate a metal's moments, so they may be too large or spurious. The methods differ by over half on the largest moment, which is part of their spread.", "r²SCAN": 0.633, "PBEsol": 0.871, "RPBE": 0.785, "PBEsol+SOC": 0.784}, {"member": "1.15 nm, of Ru36", "note": "It has moments in r²SCAN, unlike the bulk in these runs. r²SCAN tends to overestimate a metal's moments, so they may be too large or spurious. The methods differ by over half on the largest moment, which is part of their spread.", "r²SCAN": 0.533, "PBEsol": 0.581, "RPBE": 0.515}], "agreement": {"margin": 0.04, "all methods": {"on_each_member's_sign": {"agree": 5, "disagree": 0}, "on_each_pair's_order": {"agree": 6, "disagree": 1, "too_close_to_tell": 3}}, "PBEsol against r²SCAN": {"on_each_member's_sign": {"agree": 5, "disagree": 0}, "on_each_pair's_order": {"agree": 6, "disagree": 1, "too_close_to_tell": 3}, "mean_difference": 0.142, "mean_absolute_difference_as_percent_of_the_mean_size": 29.0, "mean_absolute_difference_in_changes_between_members_as_percent_of_their_mean_size": 101.5}, "RPBE against r²SCAN": {"on_each_member's_sign": {"agree": 5, "disagree": 0}, "on_each_pair's_order": {"agree": 8, "disagree": 1, "too_close_to_tell": 1}, "mean_difference": 0.109, "mean_absolute_difference_as_percent_of_the_mean_size": 17.3, "mean_absolute_difference_in_changes_between_members_as_percent_of_their_mean_size": 62.3}}}, {"quantity": "the excess energy over the bulk and any surplus element, for the nominal surface, in J/m²", "methods_and_checks": [{"for": ["0.47 nm, of Ru6", "0.61 nm, of Ru10", "0.86 nm, of Ru20", "1.15 nm, of Ru36"], "about": "Plane-wave DFT in VASP, for perfect, free-standing cuts through the crystal, relaxed in r²SCAN in their shortest repeat, and scaled to each other method's lattice. Sizes are nominal. The ballistic conductance counts the open channels at 300 K, and isn't a resistivity. It hasn't been checked against measurements."}, {"for": ["0.94 nm, of Ru24"], "about": "Plane-wave DFT in VASP, for perfect, free-standing cuts through the crystal, relaxed in r²SCAN in their shortest repeat, and scaled to each other method's lattice. PBEsol+SOC has spin–orbit coupling. Sizes are nominal. The ballistic conductance counts the open channels at 300 K, and isn't a resistivity. It hasn't been checked against measurements."}], "members": [{"member": "0.47 nm, of Ru6", "note": "In PBEsol and RPBE the structure from r²SCAN's first relaxation is over 10 meV lower than this one, and has a conductance that differs by over a tenth. So any agreement between the methods rests on this structure. It has moments in r²SCAN, unlike the bulk in these runs. r²SCAN tends to overestimate a metal's moments, so they may be too large or spurious. In r²SCAN two starts ended in different states of the spins, and this is the lowest that we found. In r²SCAN a start from larger moments didn't settle or gave no result.", "r²SCAN": 3.33, "PBEsol": 3.69, "RPBE": 2.87}, {"member": "0.61 nm, of Ru10", "note": "It has moments in r²SCAN, unlike the bulk in these runs. r²SCAN tends to overestimate a metal's moments, so they may be too large or spurious. The methods differ by over half on the largest moment, which is part of their spread.", "r²SCAN": 3.34, "PBEsol": 3.65, "RPBE": 2.86}, {"member": "0.86 nm, of Ru20", "note": "It has moments in r²SCAN, unlike the bulk in these runs. r²SCAN tends to overestimate a metal's moments, so they may be too large or spurious. The methods differ by over half on the largest moment, which is part of their spread. In r²SCAN a start from larger moments didn't settle or gave no result.", "r²SCAN": 3.45, "PBEsol": 3.75, "RPBE": 2.97}, {"member": "0.94 nm, of Ru24", "note": "It has moments in r²SCAN, unlike the bulk in these runs. r²SCAN tends to overestimate a metal's moments, so they may be too large or spurious. The methods differ by over half on the largest moment, which is part of their spread.", "r²SCAN": 3.4, "PBEsol": 3.66, "RPBE": 2.9}, {"member": "1.15 nm, of Ru36", "note": "It has moments in r²SCAN, unlike the bulk in these runs. r²SCAN tends to overestimate a metal's moments, so they may be too large or spurious. The methods differ by over half on the largest moment, which is part of their spread.", "r²SCAN": 3.43, "PBEsol": 3.69, "RPBE": 2.93}], "agreement": {"margin": 0.03, "all methods": {"on_each_member's_sign": {"agree": 5, "disagree": 0}, "on_each_pair's_order": {"agree": 4, "disagree": 0, "too_close_to_tell": 6}}, "PBEsol against r²SCAN": {"on_each_member's_sign": {"agree": 5, "disagree": 0}, "on_each_pair's_order": {"agree": 4, "disagree": 0, "too_close_to_tell": 6}, "mean_difference": 0.298, "mean_absolute_difference_as_percent_of_the_mean_size": 8.8, "mean_absolute_difference_in_changes_between_members_as_percent_of_their_mean_size": 75.8}, "RPBE against r²SCAN": {"on_each_member's_sign": {"agree": 5, "disagree": 0}, "on_each_pair's_order": {"agree": 6, "disagree": 0, "too_close_to_tell": 4}, "mean_difference": -0.484, "mean_absolute_difference_as_percent_of_the_mean_size": 14.3, "mean_absolute_difference_in_changes_between_members_as_percent_of_their_mean_size": 30.3}}}]}